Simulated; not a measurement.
{"formula": "Sc8IrAu2", "space_group": "C2/m", "property": "Bader charges", "method": {"name": "r²SCAN, with Bader's analysis of the density", "program": "our DFT code", "known_error": "In our tests on over 100 crystals, our DFT code's and VASP's mean charges of an element differed by 0.01 e in the median, and by about 0.3 e at most, in perchlorates, where our DFT code's match a calculation with all the electrons."}, "notes": ["Sites are numbered by element in the order of the structure's list, and are given only where an element's atoms differ by 0.05 e or more.", "A Bader charge is not an oxidation state: in a salt it's usually smaller, and in an alloy it also counts how the atoms share the space.", "Our own script averages the atoms' charges, and gives any maximum of the density on a bond between two like atoms of a non-metal or metalloid to those atoms.", "Electrons between the atoms, as in an electride, count as an atom's unless the density has a maximum there.", "The values leave out spin–orbit coupling.", "The remaining notes are on the crystal's structure and ground state.", "r²SCAN can give a metal moments that are too large, or that the real one lacks, and can choose the wrong order."], "caution": "The crystal's structure or ground state is in some doubt; see the notes after the results.", "structure": {"cell": {"a": 16.013, "b": 4.795, "c": 6.412, "beta": 109.12}, "sites": [["Sc", "4i", 0.0938, 0, 0.4399], ["Sc", "4i", 0.162, 0, 0.9601], ["Sc", "4i", 0.3035, 0, 0.7067], ["Sc", "4i", 0.4744, 0, 0.2131], ["Ir", "2a", 0, 0, 0], ["Au", "4i", 0.3172, 0, 0.2985]], "relaxed_in": "r²SCAN", "starting_structure": "a guess, made by putting other elements into a known structure and scaling its cell"}, "values": {"mean_charges_e": {"Sc": 1.34, "Ir": -4.06, "Au": -3.33}, "charges_of_unlike_sites_e": {"Sc1": 1.18, "Sc2": 1.45, "Sc3": 1.36, "Sc4": 1.36}, "mean_basin_volumes_Å3": {"Sc": 13.6, "Ir": 43.9, "Au": 39.9}}, "ground_state": {"method": "r²SCAN", "program": "our DFT code", "energy_above_hull_meV_per_atom": 10, "magnetic_order": "ferromagnetic", "kind_of_order_is_decided_in_this_method": false}, "notes_on_the_results": {"notes": ["The remaining notes are on the crystal's structure and ground state.", "The magnetic order is undecided, since the lowest states are too close to rank with confidence."]}, "run_times": {"this_property": ["Our DFT code, r²SCAN single point with Bader charges (11 atoms, 432 k-points, spin-polarised): 69 s on 16 vCPUs (AMD EPYC)."]}}